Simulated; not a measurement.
{"material": "amorphous Ge₂₅Te₅₂.₅S₂₂.₅", "family": "chalcogenide glasses", "design": {"Ge": 25, "As": 0, "Sb": 0, "Si": 0, "Ga": 0, "chalcogens": {"Te": 70, "S": 30}}, "nominal_atomic_percent": {"Ge": 25, "Te": 52.5, "S": 22.5}, "method": "One small cell of this glass, which a learned potential quenched from the melt. r²SCAN-D3 in the DFT code relaxed the atoms without spin, in a cell whose volume the potential had set, and HSE06 was run on the result. A gap lies between a cell's highest filled and lowest empty levels at Γ. The gap without tail states leaves about four orbitals per hundred atoms out of each band. The formation energy is from the elements' crystals, with no correction. The quench is many orders of magnitude faster than any real melt's, and the glass has no hydrogen or pores, so a deposited film may be denser or lighter. This composition may crystallise or unmix when it is really melted. In tests r²SCAN-D3 lowered the potential's resting cells by 20 to 75 meV/atom, so the potential's structures are approximate.", "check_against_measurements": "None of these values has been checked against measurements.", "atoms_in_the_cell": {"Ge": 20, "S": 18, "Te": 42}, "shows_crystalline_order": false, "formation_energy_ev_per_atom": -0.049, "r2scan_gap_ev": 0.652, "r2scan_gap_without_tail_states_ev": 1.07, "hse06_gap_ev": 0.931, "hse06_gap_without_tail_states_ev": 1.475, "relaxation": {"converged": true, "steps": 17, "energy_change_ev": -2.917, "largest_force_left_ev_per_angstrom": 0.036}, "structure_from_the_learned_potential": {"cubic_cell_side_angstrom": 13.842, "positions_angstrom": {"Ge": [[9.523, 3.99, 5.227], [7.913, 10.574, 4.853], [9.908, 4.031, 8.453], [10.125, 13.218, 11.547], [9.171, 7.391, 5.108], [0.323, 7.134, 7.163], [0.776, 13.26, 13.216], [0.337, 12.443, 6.866], [8.278, 8.993, 8.061], [12.983, 1.505, 5.752], [1.223, 12.575, 10.854], [11.223, 8.648, 5.791], [8.083, 7.997, 11.378], [3.544, 1.019, 11.778], [9.39, 0.363, 5.435], [1.65, 9.7, 12.593], [1.223, 6.261, 10.795], [7.018, 1.351, 12.206], [9.134, 5.361, 12.232], [8.578, 0.978, 8.977]], "S": [[7.879, 7.062, 6.947], [5.457, 13.741, 11.465], [9.149, 5.61, 3.753], [9.366, 7.437, 13.129], [11.182, 4.629, 6.551], [2.231, 0.566, 10.007], [12.253, 8.153, 7.718], [6.423, 2.989, 13.605], [7.813, 2.493, 10.436], [9.579, 8.697, 9.851], [12.398, 13.068, 5.631], [9.839, 2.172, 3.993], [7.373, 5.913, 10.91], [10.563, 1.753, 8.299], [2.809, 10.982, 11.148], [8.314, 8.818, 3.555], [2.646, 0.583, 13.79], [8.856, 12.744, 9.749]], "Te": [[3.98, 3.587, 11.498], [1.561, 10.491, 5.579], [11.569, 11.116, 12.171], [4.756, 7.382, 3.833], [0.405, 4.992, 8.654], [3.695, 7.155, 10.516], [2.629, 4.077, 2.4], [13.181, 11.823, 9.212], [5.998, 10.071, 8.644], [4.483, 5.875, 8.13], [3.23, 7.93, 13.713], [2.171, 4.391, 5.118], [1.839, 0.787, 6.485], [11.242, 4.893, 10.766], [9.822, 10.769, 6.713], [8.643, 13.718, 13.595], [4.841, 12.039, 1.014], [8.803, 3.671, 0.378], [0.727, 11.08, 0.796], [1.047, 4.564, 12.788], [5.517, 10.412, 5.888], [12.885, 5.932, 0.367], [13.688, 1.694, 3.079], [5.346, 13.204, 3.464], [12.657, 9.147, 3.692], [10.301, 10.219, 0.639], [0.314, 6.456, 4.643], [3.8, 3.288, 8.735], [2.319, 8.783, 7.616], [7.325, 3.834, 6.714], [8.216, 12.733, 3.322], [6.341, 9.831, 11.9], [2.705, 8.715, 2.525], [5.108, 5.268, 2.108], [11.314, 11.592, 2.819], [11.633, 3.991, 1.763], [2.099, 0.16, 3.745], [12.692, 1.075, 13.788], [6.643, 9.967, 0.876], [13.611, 8.357, 11.317], [6.968, 1.004, 6.836], [11.852, 1.325, 11.175]]}}, "structure_relaxed_by_dft": {"cubic_cell_side_angstrom": 13.842, "positions_angstrom": {"Ge": [[9.451, 4.095, 5.418], [8.011, 10.729, 4.725], [9.626, 4.431, 8.696], [10.053, 13.167, 11.414], [9.18, 7.398, 4.994], [0.301, 7.227, 7.348], [0.618, 13.246, 13.037], [0.454, 12.402, 6.772], [8.143, 8.899, 8.001], [13.411, 1.669, 5.456], [1.144, 12.424, 10.764], [11.218, 8.601, 5.709], [8.083, 7.948, 11.463], [3.434, 0.985, 11.475], [9.784, 0.565, 6.026], [1.613, 9.587, 12.658], [1.191, 6.139, 11.047], [6.979, 1.269, 12.139], [9.176, 5.359, 12.296], [8.395, 1.055, 8.939]], "S": [[7.623, 7.212, 6.603], [5.378, 13.769, 11.272], [9.151, 5.588, 3.733], [9.426, 7.479, 13.169], [10.896, 5.047, 6.805], [2.165, 0.287, 9.771], [12.202, 8.347, 7.673], [6.436, 2.934, 13.582], [7.695, 2.541, 10.405], [9.445, 8.35, 9.688], [12.541, 13.148, 5.572], [10.151, 2.224, 4.452], [7.237, 5.889, 11.205], [10.283, 1.912, 8.106], [2.753, 10.905, 11.218], [8.469, 8.92, 3.483], [2.559, 0.522, 13.503], [8.684, 12.812, 9.611]], "Te": [[3.734, 3.553, 11.188], [2.021, 10.421, 5.772], [11.333, 10.957, 12.008], [4.756, 7.697, 3.887], [0.265, 5.061, 8.808], [3.735, 6.865, 10.633], [2.859, 3.692, 2.991], [13.126, 11.796, 9.122], [5.971, 10.089, 8.495], [3.919, 6.077, 8.017], [3.333, 8.007, 13.805], [1.91, 4.199, 5.477], [2.127, 0.553, 5.867], [11.3, 5.124, 10.782], [9.777, 10.634, 6.706], [8.493, 13.474, 13.466], [4.859, 11.798, 0.733], [8.695, 3.546, 0.331], [0.582, 11.093, 0.673], [1.188, 4.344, 12.981], [5.575, 10.971, 5.72], [0.013, 5.858, 1.196], [0.0, 1.752, 2.765], [5.36, 12.878, 3.226], [12.595, 9.299, 3.636], [10.128, 10.802, 0.67], [0.612, 6.735, 4.81], [4.057, 3.273, 8.42], [2.096, 8.981, 8.119], [7.062, 3.785, 6.531], [8.306, 12.796, 3.235], [6.72, 10.1, 11.851], [2.682, 8.904, 2.57], [5.198, 5.232, 2.804], [11.604, 11.85, 2.854], [12.176, 3.973, 2.266], [2.056, 12.927, 3.512], [12.477, 0.978, 13.603], [6.662, 9.692, 0.774], [13.512, 8.184, 11.558], [6.947, 1.064, 6.712], [11.623, 1.348, 11.037]]}}, "run_times": ["a learned potential's quench at 0.5 K/ps in LAMMPS, 4 melts to a run, 4 runs (400 atoms): 4,042 to 4,104 s each on 4 vCPUs (Intel Xeon).", "a learned potential's quench of 6 small cells in LAMMPS (80 atoms): 287 s on 4 vCPUs (AMD EPYC).", "r²SCAN-D3 relaxation, 6 runs (80 atoms): 80 to 617 s each on 16 vCPUs (AMD EPYC).", "r²SCAN-D3 single point, 6 runs (80 atoms): 7 to 17 s each on 16 vCPUs (AMD EPYC, Intel Xeon).", "HSE06 single point, 6 runs (80 atoms): 27 to 40 s each on 16 vCPUs (AMD EPYC)."]}